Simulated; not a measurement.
{"property": "ideal strength in uniaxial strain", "host": "Rh", "host_structure": "fcc", "load": "uniaxial strain normal to (1 1 0)", "series": ["Ideal strengths of fcc Rh", "The ideal strength of fcc crystals in uniaxial strain normal to (1 1 0)"], "definition": "The crystal is stretched along z, the normal to (1 1 0), with that plane's lattice held, as in a film on a rigid substrate. Its atoms relax, and its planes may slide. The x axis is along [0 0 1]. The ideal strength is the first peak of the true stress against the engineering strain, along a path that keeps the cell's periodicity and the symmetry that the load leaves. It is an upper bound for a crystal with no defects, and real ones usually fail far below it.", "method": "r²SCAN, PBEsol and RPBE each relaxed the crystal and followed its own path, in VASP 6.6.1 (a patched build), in a cell of 1 atom with 19,683 k-points and Methfessel–Paxton smearing of 0.16 eV. All values are from plane waves to 600 eV and the PAW dataset Rh_sv_GW. Stresses were corrected for the basis's Pulay stress. An optimiser of ours relaxed whatever the load's symmetry leaves free, until what was left should change the stress by about 1% or 0.02 GPa, though a point, even the peak, can be some 6% high where the crystal is about to give way. A fall of under 2% or 0.12 GPa isn't counted as a peak. The peak is the highest calculated point, so its strain can be off by half a step, and its stress can be about 2% low. The runs had no spin. r²SCAN's path was tested near its highest stress, and further back if it was unstable there. The test took the phonons by finite displacements (Phonopy), at the 32 wavevectors of a supercell of 32 atoms with 216 k-points, and long waves in every direction from the elastic constants under that stress. It misses instabilities at other wavevectors, and any that has healed by that strain. Wavevectors are in the conventional cell's reciprocal vectors. There is no spin–orbit coupling, zero-point motion or temperature.", "known_errors": "Values of this sort haven't been checked against measurements. In a sample of cases, a finer k-mesh with less smearing moved most peaks by under 1%, but several metals' by up to 7%. Where a curve pauses, the mesh can also decide whether that pause counts as the first peak, and so change the value severalfold. Single points in a second code, our DFT code, on the same structures gave most peak stresses within 2%, and all over 1 GPa within 6%. A metal's first slope is less certain than its peak. ", "doubts": ["Some of these results are doubtful; see the notes after them."], "peak_stress_GPa": {"r2SCAN": 36.0, "PBEsol": 38.9, "RPBE": 30.5}, "agreement": "The methods span 8.4 GPa, or 24% of their mean size.", "strain_at_the_peak_percent": {"r2SCAN": 45.0, "PBEsol": 45.0, "RPBE": 45.0}, "how_the_path_ends": {"r2SCAN, PBEsol and RPBE": "The stress passes through a smooth peak."}, "earlier_instability": "In r²SCAN the path becomes unstable at about 11.7% strain and 31.5 GPa, which is 87% of its highest stress, by a soft phonon at q = (0.5, 0.5, -0.5). Beyond that the crystal would leave this path. It may fail there, or turn into a less symmetric form that carries more, which wasn't followed.", "peak_stress_over_modulus_under_this_load_r2SCAN": 0.069, "unstrained_crystal": {"space_group": "Fm-3m (225)", "conventional_cell_to_which_the_indices_refer": {"r2SCAN": {"a_ang": 3.8}, "PBEsol": {"a_ang": 3.78}, "RPBE": {"a_ang": 3.853}}, "modulus_under_this_load_from_the_elastic_constants_r2SCAN_GPa": 521, "the_same_from_a_parabola_through_the_path's_first_three_points_r2SCAN_GPa": 518, "structure_r2SCAN": {"cell_ang": [[1.9, -1.344, 1.344], [1.9, 1.344, 1.344], [0.0, 0.0, 2.687]], "atoms_ang": ["Rh 0.000 0.000 0.000"]}}, "path_r2SCAN": {"columns": ["strain_percent", "stress_GPa", "energy_meV_per_atom", "volume_change_percent", "the_Rh–Rh_bond_that_stretches_most_ang"], "rows": ["0.0 | 0.0 | 0.0 | 0.0 | 2.687", "1.2 | 5.86 | 3.0 | 1.2 | 2.719", "3.0 | 13.3 | 18.0 | 3.0 | 2.768", "6.0 | 22.6 | 65.0 | 6.0 | 2.848", "9.0 | 28.4 | 131.3 | 9.0 | 2.929", "12.0 | 31.8 | 209.3 | 12.0 | 3.01", "15.0 | 33.7 | 293.9 | 15.0 | 3.09", "18.0 | 34.5 | 382.0 | 18.0 | 3.171", "21.0 | 34.6 | 471.3 | 21.0 | 3.251", "24.0 | 34.5 | 560.3 | 24.0 | 3.332", "27.0 | 34.6 | 649.3 | 27.0 | 3.413", "30.0 | 34.8 | 738.6 | 30.0 | 3.493", "33.0 | 35.0 | 828.5 | 33.0 | 3.574", "36.0 | 35.4 | 919.3 | 36.0 | 3.655", "39.0 | 35.7 | 1010.8 | 39.0 | 3.735", "42.0 | 35.9 | 1103.1 | 42.0 | 3.816", "45.0 | 36.0 | 1195.8 | 45.0 | 3.896", "48.0 | 36.0 | 1288.6 | 48.0 | 3.977", "51.0 | 35.9 | 1381.4 | 51.0 | 4.058", "54.0 | 35.7 | 1473.6 | 54.0 | 4.138", "57.0 | 35.3 | 1564.9 | 57.0 | 4.219"]}, "tests_of_stability_r2SCAN": {"columns": ["strain_percent", "lowest_phonon", "stiffness_of_the_softest_long_wave_GPa"], "rows": ["6.0 | 2.65 THz at q = (0.5, 0.5, -0.5) | 72.1", "9.0 | 1.69 THz at q = (0.5, 0.5, -0.5) | 32.8", "12.0 | 0.58i THz at q = (0.5, 0.5, -0.5) | 5.6", "21.0 | 2.05i THz at q = (0.5, 0.5, -0.5) | -37.4"]}, "path_PBEsol_strain_percent_and_stress_GPa": "0.0 0.01; 1.2 6.26; 3.0 14.2; 6.0 24.2; 9.0 30.7; 12.0 34.7; 15.0 37.0; 18.0 37.9; 21.0 37.9; 24.0 37.7; 27.0 37.7; 30.0 37.9; 33.0 38.1; 36.0 38.3; 39.0 38.6; 42.0 38.8; 45.0 38.9; 48.0 38.9; 51.0 38.7; 54.0 38.4; 57.0 38.0", "path_RPBE_strain_percent_and_stress_GPa": "0.0 0.01; 1.2 5.08; 3.0 11.5; 6.0 19.5; 9.0 24.6; 12.0 27.6; 15.0 29.3; 18.0 30.0; 21.0 29.9; 24.0 29.8; 27.0 29.7; 30.0 29.8; 33.0 30.0; 36.0 30.2; 39.0 30.3; 42.0 30.5; 45.0 30.5; 48.0 30.4; 51.0 30.3; 54.0 30.0; 57.0 29.5", "at_the_highest_stress_r2SCAN": {"space_group": "Immm (71)", "stresses_xx_yy_zz_yz_xz_xy_GPa_tension_positive": [35.4, 26.3, 36.0, 0.0, 0.0, 0.0], "bonds_in_the_cell_with_their_lengths_unstrained_and_here_ang": ["1 Rh–Rh: 2.69 to 3.90", "4 Rh–Rh: 2.69 to 3.03", "1 Rh–Rh: 2.69 to 2.69"], "structure": {"cell_ang": [[1.9, -1.344, 1.948], [1.9, 1.344, 1.948], [0.0, 0.0, 3.896]], "atoms_ang": ["Rh 0.000 0.000 0.000"]}}, "notes_on_the_results": {"doubts": ["At the highest stress, r²SCAN has a state with moments of up to 1.53 μB that is 77.4 meV an atom lower. On the same structure its stress is about 30.0 GPa, against 36.0 without spin."]}, "run_times": ["r²SCAN relaxation of the crystal, in VASP (1 atoms): 168 s on 16 vCPUs (AMD EPYC).", "r²SCAN relaxations along the path, in VASP, 2 runs (1 atoms): 672 to 1,254 s each on 16 vCPUs (AMD EPYC).", "r²SCAN single point at the peak, and a trial of moments, in VASP (1 atoms): 687 s on 16 vCPUs (AMD EPYC).", "r²SCAN phonons and stiffness of the unstrained crystal, in VASP (32 atoms): 3,901 s on 32 vCPUs (AMD EPYC).", "r²SCAN phonons and stiffness of the strained crystal, in VASP, 4 runs (32 atoms): 5,227 to 13,519 s each on 32 vCPUs (AMD EPYC, Intel Xeon).", "PBEsol relaxation of the crystal, in VASP (1 atoms): 27 s on 16 vCPUs (AMD EPYC).", "PBEsol relaxations along the path, in VASP (1 atoms): 855 s on 16 vCPUs (AMD EPYC).", "RPBE relaxation of the crystal, in VASP (1 atoms): 35 s on 16 vCPUs (AMD EPYC).", "RPBE relaxations along the path, in VASP (1 atoms): 968 s on 16 vCPUs (AMD EPYC)."]}